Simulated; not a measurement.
{"film": "amorphous In–Ga oxide (In:Ga = 1:5)", "defect": "two H in an oxygen vacancy", "series": "Pairs of H in oxygen vacancies in amorphous In–Ga oxide (In:Ga = 1:5), from site to site", "method": "Plane-wave PAW DFT in our DFT code, at the one k-point (¼, ¼, ¼) and at the film's own fixed lattice. r²SCAN found the structures, with the middle of a smooth cutoff at 330 eV in the searches and then at 540 eV. HSE06, DD-PBE0 and HISS are single points at those structures, at 510 eV. DD-PBE0 has 1/ε∞ = 0.298 of exact exchange, by the film's calculated ε∞, and HISS is a double range-separated hybrid. An even number of electrons was relaxed without spin, and then tested for a lower magnetic state in r²SCAN, but in the hybrids only at saddles with a narrow gap. \"HSE06, relaxed\" is no single point, but has each structure converged again in HSE06. At each charge DFT relaxed starting structures about the site, and for a full shell that stayed there a learned potential proposed more. The lowest form at the site was taken, which needn't be the lowest in the cell. Where hops were searched, it then settled, step by step, into any lower minimum that it reaches with its electrons kept, either over less than 0.2 eV or, if that minimum is no hop away, by a way no higher than its lowest hop. Values are for the settled form unless they say otherwise. At charge 0 only forms with both H on metals were searched, and others may lie lower. At +2, which was searched less widely, the pair is H₂, or one H on metal with a hydroxyl near it. A hop moves an O or H by over 1.5 Å to another site, or changes what an H is bonded to. It keeps any trapped electrons at every minimum and saddle on its way, and in r²SCAN has a barrier back of at least 0.15 eV. Its barrier is r²SCAN's highest saddle over the start, with no zero-point energy or correction for images. Where it has several, those within 0.1 eV of that one were tested too, and some lower ones, as where its prefactor is large. Its rate adds the waiting time over any of them that lengthens the wait by a quarter or more in some method. An untested one may still be the slowest. A rate is along that one way, and counts no time in any minimum but the start. A hop's end may fall further. A single hop may be undone, so these aren't the activation energies of diffusion. Climbing-image nudged elastic bands (NEBs) ran towards the likeliest neighbouring minima. A saddle was sought at each hump, and any that converged was relaxed down both sides, until saddles, or NEBs with no hump, joined the two ends, or a few rounds had run. The lowest hops found are given, with each sort of end in turn. Rates are from harmonic transition-state theory with quantum modes and no thermal expansion, times Skodje and Truhlar's tunnelling factor for a parabolic barrier. A prefactor is one saddle's rate divided by exp(−barrier/kT), so it includes the zero-point energy, which the barrier leaves out. Every method's rate has r²SCAN's prefactor, in which any other mode within 15 cm⁻¹ of zero counts as 15. The modes are the whole cell's, at the lower cutoff. Structures and charges are r²SCAN's. In, Ga and Zn count as bonded to O within 2.65, 2.35 and 2.5 Å, and to H within 2.45, 2.2 and 2.25. A bond to O is broken or made if it passes that by 0.15 Å on both sides. Coordinates are in Å from the O, the vacant site, the H or the middle of two H.", "film's_making": "The film is modelled by 8 cubic, periodic and stoichiometric cells of 180 atoms, with no surface and no hydrogen of their own. A learned potential cooled each from a melt, at 10 K/ps from 1,900 to 700 K, at no pressure. r²SCAN relaxed the cells to zero pressure, though a cube keeps a shear stress of about 1 GPa, and aged them: it put a vacancy (neutral, and +2) or a proton at each O, or a hydride beside each metal atom, relaxed, undid that and relaxed again, and kept any form that was over 0.04 eV lower with no O–O or metal–metal bond. A wider search can still find lower ones. A sputtered or ALD film isn't made so, and its structure may differ.", "known_errors": "At 34 sites r²SCAN's search was repeated with twice the effort and another seed. Of their 50 lowest barriers, 37 stayed within 0.05 eV. The rest moved by a median of 24%, and three several-fold, mostly as the defect began in another form. At the full cutoff and with opposite finite differences, 12 hops' r²SCAN prefactors moved by 0.08 of a decade (root mean square; 20%), but the harmonic approximation itself wasn't tested. Converged again in cells eight times as large, in r²SCAN at the lower cutoff, 61 barriers moved by 0.10 eV (root mean square; 12% of their mean), and most where the defect rearranges the film widely. Nine more had saddles whose filled level lay over r²SCAN's conduction edge or within 0.3 eV of it, and at least four of those ionised. Even with their electrons kept at the defect, the nine fell by 25% on average (17% in HSE06 at those structures), and two by over 75%. At the same structures, 31 r²SCAN barriers differed in VASP by 0.05 eV (root mean square; 6%). Against the RPA at the same structures, 36 barriers of defects with H were on average 12% lower in r²SCAN, and 7 to 8% in HSE06 and DD-PBE0, while HISS's scattered by 12%. For 24 of bare vacancies, the root mean square difference was 5% in HSE06 and DD-PBE0, 10% in r²SCAN and 14% in HISS.", "lab_check": "We found no measured barrier or rate that is known to be this defect's, so these values are unchecked. Models of films' anneals and transistors' drift that were built on like calculations have missed their tests against measurements.", "cell": {"atoms": "In12 Ga60 O108", "side_Å": 12.97, "film's_density_g/cm³": 5.5}, "site": "cell 1, site 81 (InGa3), an O that was chosen at random, apart from its cell's others", "charges": [{"charge": "0", "start": {"vacant_O_site_in_the_perfect_film": {"its_metals_(and_how_many_O_each_has)": "Ga at 1.91 Å (4 O), Ga at 2.06 Å (5 O), Ga at 2.07 Å (5 O), In at 2.33 Å (6 O)", "Bader_charge_e": -1.33, "electron's_potential_energy_over_the_mean_at_O_eV": -0.27}, "hydrogen_is": "two H on metals", "hydrogen": [{"nearest_O_Å": 2.513, "its_metals": "Ga at 1.59 Å (4 O)", "other_H_Å": 2.459, "Bader_charge_e": -0.45}, {"nearest_O_Å": 2.495, "its_metals": "Ga at 1.68 Å (4 O), In at 2.01 Å (5 O)", "other_H_Å": 2.459, "Bader_charge_e": -0.47}]}, "search": "61 relaxations at neighbouring places, 18 NEBs and 20 saddles", "ionising": "It can give electrons to the conduction band, as it becomes H₂. In r²SCAN the lowest such way found has its top 1.58 eV over the start. That is only an upper bound, and has no rate, since the band lies well over its true edge at this k-point.", "hops": [{"hop": "H moves among the metals", "saddles_on_the_way": 1, "H_moves_Å": [4.08, 0.51], "film's_change": {"furthest_move": "O by 0.50 Å"}, "saddle": {"its_unstable_mode_moves_most": "H", "hydrogen": [{"nearest_O_Å": 2.1, "its_metals": "In at 1.72 Å (4 O), Ga at 1.83 Å (4 O)", "other_H_Å": 3.306, "Bader_charge_e": -0.4}, {"nearest_O_Å": 2.513, "its_metals": "In at 1.79 Å (4 O)", "other_H_Å": 3.306, "Bader_charge_e": -0.43}], "atoms_within_3.5_Å_of_the_moving_H_xyz": "H 0.00 0.00 0.00; In -1.47 0.48 0.76; Ga 0.81 -1.42 -0.82; O 1.66 -0.98 0.84; O 0.86 0.05 -2.04; O -2.03 0.01 -1.30; O -0.94 -0.97 2.28; Ga -0.79 0.78 -2.42; O -0.57 2.47 1.09; Ga 0.86 -1.23 2.47; O -0.55 -2.30 -1.90; In 3.10 0.54 0.82; H 0.54 -3.21 0.56; Ga 0.94 3.21 0.33; Ga -2.43 -1.80 -1.64"}, "end": {"hydrogen_is": "two H on metals", "hydrogen": [{"nearest_O_Å": 2.276, "its_metals": "Ga at 1.69 Å (4 O), Ga at 2.00 Å (4 O), In at 2.32 Å (5 O)", "other_H_Å": 5.192, "Bader_charge_e": -0.49}, {"nearest_O_Å": 2.568, "its_metals": "Ga at 1.75 Å (4 O), In at 1.96 Å (5 O)", "other_H_Å": 5.192, "Bader_charge_e": -0.47}]}, "end_over_the_start_eV": {"r²SCAN": 0.41, "HSE06": 0.44, "DD-PBE0": 0.46, "HISS": 0.51, "HSE06, relaxed": 0.44}, "barrier_eV": {"r²SCAN": 1.43, "HSE06": 1.31, "DD-PBE0": 1.3, "HISS": 1.28, "HSE06, relaxed": 1.32}, "barrier's_range_across_methods": {"eV": 0.15, "percent_of_their_mean": 11}, "notes": ["It has no rates, as the start or the saddle has another imaginary mode, or the saddle none."]}, {"hop": "from two H on metals to one H on metal and a hydroxyl", "saddles_on_the_way": 1, "H_moves_Å": [1.34, 0.36], "film's_change": {"furthest_move": "O by 0.79 Å", "move_over_0.5_Å": "2 O", "bonds_broken": "2 In–O and 1 Ga–O"}, "saddle": {"its_unstable_mode_moves_most": "H", "hydrogen": [{"nearest_O_Å": 1.216, "next_O_Å": 2.46, "between_those_O_Å": 2.58, "nearest_O's_metals": "Ga at 1.97 Å (4 O), Ga at 2.01 Å (6 O), In at 2.23 Å (5 O)", "other_H_Å": 2.618, "Bader_charge_e": 0.21}, {"nearest_O_Å": 2.516, "its_metals": "Ga at 1.65 Å (4 O), In at 2.06 Å (5 O)", "other_H_Å": 2.618, "Bader_charge_e": -0.48}], "atoms_within_3.5_Å_of_the_moving_H_xyz": "H 0.00 0.00 0.00; O -0.19 0.41 1.13; Ga 1.04 0.24 -1.67; In -0.39 2.27 -0.09; Ga 1.75 0.40 1.46; O 1.76 1.72 0.06; H 2.40 -0.85 0.59; Ga -1.74 -0.33 2.16; O -1.71 -1.78 -1.64; O -1.18 1.82 -2.03; O -2.95 0.01 0.69; Ga -1.25 -2.77 -0.08; O -1.44 -2.15 1.65; Ga -1.73 0.04 -2.57; O 0.02 -0.44 -3.21; O 2.66 -0.72 -1.91; O 0.50 -3.37 -0.38"}, "end": {"hydrogen_is": "one H on metal and a hydroxyl", "hydrogen": [{"nearest_O_Å": 0.976, "next_O_Å": 2.59, "between_those_O_Å": 2.86, "nearest_O's_metals": "Ga at 1.93 Å (4 O), Ga at 1.97 Å (6 O)", "other_H_Å": 2.669, "Bader_charge_e": 0.53}, {"nearest_O_Å": 2.543, "its_metals": "Ga at 1.73 Å (4 O), In at 1.89 Å (5 O)", "other_H_Å": 2.669, "Bader_charge_e": -0.48}], "trapped_electrons": {"of_the_highest_filled_level": "In with 3 O has 22% (and gains 0.76 e), Ga with 4 O has 10% (and gains 0.32 e)", "closest_of_those_metals": "In–Ga at 2.82 Å, against 3.29 in the perfect film"}}, "end_over_the_start_eV": {"r²SCAN": 1.19, "HSE06": 1.08, "DD-PBE0": 1.12, "HISS": 1.26, "HSE06, relaxed": 1.07}, "barrier_eV": {"r²SCAN": 1.59, "HSE06": 1.6, "DD-PBE0": 1.66, "HISS": 1.81, "HSE06, relaxed": 1.59}, "barrier's_range_across_methods": {"eV": 0.22, "percent_of_their_mean": 13}, "notes": ["It has no rates, as the start or the saddle has another imaginary mode, or the saddle none."]}, {"hop": "from two H on metals to H₂", "saddles_on_the_way": 2, "H_moves_Å": [2.86, 0.64], "film's_change": {"furthest_move": "Ga by 1.41 Å", "move_over_0.5_Å": "1 Ga and 1 O", "bonds_broken": "1 Ga–O", "bonds_made": "2 Ga–O"}, "saddle": {"its_unstable_mode_moves_most": "H", "hydrogen": [{"nearest_O_Å": 2.483, "its_metals": "Ga at 1.90 Å (3 O), Ga at 2.12 Å (4 O), In at 2.44 Å (5 O)", "other_H_Å": 0.955, "Bader_charge_e": -0.06}, {"nearest_O_Å": 2.393, "its_metals": "Ga at 1.90 Å (4 O), In at 2.30 Å (5 O)", "other_H_Å": 0.955, "Bader_charge_e": -0.29}], "atoms_within_3.5_Å_of_the_moving_H_xyz": "H 0.00 0.00 0.00; H 0.86 0.05 0.41; Ga -1.69 -0.77 -0.40; Ga 0.31 1.57 1.39; Ga -0.01 1.33 -1.96; In 1.48 -1.66 -1.02; O 0.42 2.42 -0.37; O -0.57 -2.37 -0.65; O 1.51 0.23 -2.07; O 0.44 0.29 2.75; O -1.49 1.92 1.41; O -2.38 -0.97 1.51; O 1.80 -2.60 0.80; Ga -0.79 -1.10 3.05; O -1.12 0.46 -3.26"}, "end": {"hydrogen_is": "H₂", "hydrogen": [{"nearest_O_Å": 2.123, "its_metals": "In at 2.32 Å (5 O)", "other_H_Å": 0.751, "Bader_charge_e": -0.03}, {"nearest_O_Å": 2.159, "its_metals": "In at 2.34 Å (5 O)", "other_H_Å": 0.751, "Bader_charge_e": 0.0}], "trapped_electrons": {"of_the_highest_filled_level": "Ga with 3 O has 30% (and gains 0.84 e), Ga with 4 O has 13% (and gains 0.35 e)", "closest_of_those_metals": "Ga–Ga at 2.77 Å, against 3.50 in the perfect film"}}, "end_over_the_start_eV": {"r²SCAN": 1.21, "HSE06": 1.2, "DD-PBE0": 1.24, "HISS": 1.37, "HSE06, relaxed": 1.19}, "barrier_eV": {"r²SCAN": 1.78, "HSE06": 1.84, "DD-PBE0": 1.91, "HISS": 2.08, "HSE06, relaxed": 1.84}, "barrier's_range_across_methods": {"eV": 0.3, "percent_of_their_mean": 16}, "notes": ["It has no rates, as the start or the saddle has another imaginary mode, or the saddle none."]}]}], "note_on_the_runs": "A run of rough relaxations has up to four, with the time of all and the steps of the longest.", "run_times": ["rough r²SCAN relaxations of a search, in our DFT code, 16 runs (181 atoms): 411 to 2,094 s each on 4 vCPUs (AMD EPYC, Intel Xeon).", "rough r²SCAN bands, with their saddles and descents, in our DFT code, 13 runs (181 atoms): 252 to 3,194 s each on 8 vCPUs (AMD EPYC, Intel Xeon).", "rough r²SCAN bands, with their saddles and descents, in our DFT code, 5 runs (181 atoms): 780 to 1,452 s each on 4 vCPUs (AMD EPYC).", "r²SCAN saddle search and single point, in our DFT code, 4 runs (181 atoms): 349 to 622 s each on 8 vCPUs (Intel Xeon).", "single points in HSE06, DD-PBE0, HISS, with the search for lower states, in our DFT code, 6 runs (181 atoms): 46 to 143 s each on one H100.", "HSE06 saddle search and single point, in our DFT code, 3 runs (181 atoms): 30 to 45 s each on one H100.", "r²SCAN relaxation and single point, in our DFT code, 3 runs (181 atoms): 283 to 748 s each on 8 vCPUs (Intel Xeon).", "HSE06 relaxation and single point, in our DFT code, 3 runs (181 atoms): 28 to 41 s each on one H100.", "the whole cell's rough r²SCAN force constants, by finite differences, in our DFT code, 4 runs (181 atoms): 217 to 240 s each on one H100."]}